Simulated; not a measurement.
{"material": "P6₃/mmc BN(0001) on Pnnm RuP₂(010)", "family": "junctions of semiconductors and insulators", "design": {"substrate": "RuP2", "film": "BN", "fit": 1}, "method": "One abrupt interface between two stoichiometric slabs in vacuum, at 0 K, with the film strained to the substrate. Indices are on the axes of each space group's standard setting. Each crystal was relaxed beforehand in r²SCAN+rVV10 in VASP. The learned potential PET-MAD ranked its faces and endings, and with D3 chose the arrangement, and but for magnetic metals and some other magnets set the film's thinning and inner displacements and each slab's far face, which DFT holds as they are. r²SCAN+rVV10 in our DFT code (PAW, 480 eV, dipole correction) relaxed up to 6 Å on each side of the interface, and the same atoms of each slab alone, for up to three pairs of endings. The values are those of the pair with the highest work of separation less the cost of its two cuts, which is the potential's less what the bare slabs gain in DFT. Band edges are those of the unstrained bulk crystals in HSE06, plus any spin–orbit shift from r²SCAN in VASP, lined up by the atoms' potentials in each slab's middle, and followed to the interface along any field there.", "check_against_measurements": {"summary": "The valence offsets were compared with published measurements on 103 pairs, whatever face was measured, and the conduction offsets on 40, many of them derived from measured gaps. They were 0.91 and 0.93 eV off (root mean square). Half of the valence offsets were within 0.38 eV, but 19 missed by over 1 eV, and the worst by 3.9 eV. Sorted afterwards, those with a face that is said to be made neutral by a partly filled plane, or with a warning of a field, did no better than predicting no change, and those with a gap of over 6 eV were about 1.2 eV off. The work and the dipole are unchecked. About a fifth of the library was added after this comparison: most of its magnets, ordered alloys and semimetals, every crystal of over 24 atoms, and those with Pr, Nd or a noble gas.", "properties": {"valence offset": {"bar": "missed, with a mean error in a change of 0.92 eV, against a bar of 0.35 and 1.76 for predicting no change", "least_change_taken_as_resolved": "0.95 eV"}, "conduction offset": {"bar": "missed, with a mean error in a change of 0.70 eV, against a bar of 0.35 and 1.42 for predicting no change", "least_change_taken_as_resolved": "0.95 eV"}}}, "warnings": ["Nothing tests how far the two crystals would react in time, or whether this interface could be grown. Other faces, endings or oxygen contents can give very different values."], "substrate": {"formula": "RuP2", "space_group": "Pnnm", "lattice_lengths_A": [5.105, 5.891, 2.889], "face": "(010)", "cells_in_the_ending": 1, "outer_planes_before_relaxing": "P, Ru at 0.7 Å, P at 1.5 Å, P at 2.9 Å", "on_the_relaxed_bare_face": "each element's outermost atom lies at a depth of 0.0 Å for P and 0.9 Å for Ru", "hse06_gap_eV": 1.05, "r2scan_rvv10_gap_without_spin_orbit_coupling_eV": 0.61, "spin_orbit_coupling_included": true, "bare_ionisation_energy_eV": 6.23, "bare_electron_affinity_eV": 5.18}, "film": {"formula": "BN", "space_group": "P6_3/mmc", "lattice_lengths_A": [2.502, 2.502, 6.471], "face": "(0001)", "cells_in_the_ending": 1, "outer_planes_before_relaxing": "BN, BN at 3.2 Å", "on_the_relaxed_bare_face": "each element's outermost atom lies at a depth of 0.0 Å for B and 0.0 Å for N", "note": "The lattice lengths are the unstrained crystal's, and the bare levels the strained film's.", "hse06_gap_eV": 5.52, "r2scan_rvv10_gap_without_spin_orbit_coupling_eV": 4.72, "spin_orbit_coupling_included": false, "bare_ionisation_energy_eV": 6.76, "bare_electron_affinity_eV": 1.24}, "fit": "8 cells of BN(0001) on 3 of RuP₂(010), with [11-20] along [100], in 44.2 Å² and 168 atoms; the film is strained by +2.0% and +0.0% in the plane and +0.6% along its normal", "values": {"valence_offset_eV": -0.91, "conduction_offset_eV": 3.56, "work_of_separation_J_per_m2": 0.34, "shortest_distance_across_A": 3.28, "interface_dipole_eV": -0.39, "alignment": "straddling (type I), with the lower conduction edge in RuP₂ and the higher valence edge in RuP₂"}, "standard_errors": {}, "definitions": {"valence_offset_eV": "The film's valence edge less the substrate's.", "conduction_offset_eV": "The film's conduction edge less the substrate's.", "work_of_separation_J_per_m2": "The energy to part the interface into two relaxed slabs, with the film still strained.", "shortest_distance_across_A": "The shortest distance between an atom of the substrate and one of the film.", "interface_dipole_eV": "How far joining raises the film's levels against the substrate's, from where a common vacuum level puts them."}, "search": ["the learned potential PET-MAD, with D3's dispersion, relaxed 32 placings, and has a work of separation of 0.44 J/m² for this one", "RuP₂ ends, before relaxing and in one cell of its face, in P, Ru at 0.7 Å, P at 1.5 Å, P at 2.9 Å", "BN ends, before relaxing and in one cell of its face, in BN, BN at 3.2 Å"], "other_endings": [], "bonding": "shortest distance across 3.28 Å (B–P, the film's atom first); contacts within 1.17 times their covalent radii and 0.7 Å of both atoms' shortest: none", "structure": {"cell_A": [[0.0, 5.105, 0.0], [-8.667, 0.0, 0.0], [0.0, 0.0, 56.0]], "symbols": "P Ru P P Ru P P Ru P P Ru P P Ru P P Ru P P Ru P P Ru P P Ru P P Ru P P Ru P P Ru P P Ru P P Ru P P Ru P P Ru P P Ru P P Ru P P Ru P P Ru P P Ru P P Ru P P Ru P P Ru P B N B N B N B N B N B N B N B N B N B N B N B N B N B N B N B N B N B N B N B N B N B N B N B N B N B N B N B N B N B N B N B N B N B N B N B N B N B N B N B N B N B N B N B N B N B N B N B N", "substrate_atoms": 72, "positions_from_the_learned_potential_A": [[-5.78, 4.3, 7.04], [-4.34, 2.59, 7.84], [-5.78, 0.86, 8.5], [-4.33, 3.39, 9.94], [-5.78, 0.0, 10.71], [-4.33, 1.72, 11.42], [-5.78, 4.28, 12.89], [-4.33, 2.55, 13.63], [-5.78, 0.83, 14.38], [-4.33, 3.38, 15.84], [-5.78, 0.0, 16.58], [-4.33, 1.72, 17.32], [-5.78, 4.28, 18.78], [-4.33, 2.55, 19.53], [-5.78, 0.83, 20.27], [-4.33, 3.38, 21.73], [-5.78, 0.0, 22.47], [-4.33, 1.72, 23.22], [-5.78, 4.27, 24.68], [-4.34, 2.55, 25.4], [-5.78, 0.84, 26.16], [-4.34, 3.41, 27.61], [-5.78, 0.05, 28.26], [-4.34, 1.76, 29.06], [-2.89, 4.3, 7.04], [-1.45, 2.59, 7.84], [-2.89, 0.86, 8.5], [-1.44, 3.39, 9.94], [-2.89, 0.0, 10.71], [-1.44, 1.72, 11.42], [-2.89, 4.28, 12.89], [-1.44, 2.55, 13.63], [-2.89, 0.83, 14.38], [-1.44, 3.38, 15.84], [-2.89, 0.0, 16.58], [-1.44, 1.72, 17.32], [-2.89, 4.28, 18.78], [-1.44, 2.55, 19.53], [-2.89, 0.83, 20.27], [-1.44, 3.38, 21.73], [-2.89, 0.0, 22.47], [-1.44, 1.72, 23.22], [-2.89, 4.27, 24.68], [-1.45, 2.55, 25.4], [-2.89, 0.84, 26.16], [-1.45, 3.41, 27.6], [-2.89, 0.05, 28.26], [-1.45, 1.76, 29.05], [-0.0, 4.3, 7.04], [-7.22, 2.59, 7.84], [-8.67, 0.86, 8.5], [-7.22, 3.39, 9.94], [-8.67, 0.0, 10.71], [-7.22, 1.72, 11.42], [0.0, 4.28, 12.89], [-7.22, 2.55, 13.63], [0.0, 0.83, 14.38], [-7.22, 3.38, 15.84], [0.0, 0.0, 16.58], [-7.22, 1.72, 17.32], [0.0, 4.28, 18.78], [-7.22, 2.55, 19.53], [0.0, 0.83, 20.27], [-7.22, 3.38, 21.73], [0.0, 0.0, 22.47], [-7.22, 1.72, 23.22], [-8.67, 4.27, 24.68], [-7.22, 2.55, 25.4], [-8.67, 0.83, 26.16], [-7.22, 3.41, 27.61], [-0.0, 0.05, 28.26], [-7.22, 1.75, 29.06], [-5.05, 1.52, 48.95], [-5.77, 2.79, 48.96], [-5.78, 2.79, 45.6], [-5.07, 1.51, 45.6], [-5.06, 1.52, 42.22], [-5.78, 2.8, 42.22], [-5.78, 2.8, 38.96], [-5.06, 1.52, 38.96], [-5.06, 1.52, 35.58], [-5.78, 2.8, 35.59], [-5.79, 2.79, 32.27], [-5.07, 1.52, 32.29], [-2.88, 0.24, 48.95], [-3.6, 1.52, 48.96], [-3.62, 1.51, 45.6], [-2.9, 0.24, 45.6], [-2.9, 0.25, 42.22], [-3.61, 1.52, 42.22], [-3.61, 1.52, 38.96], [-2.9, 0.25, 38.96], [-2.89, 0.25, 35.58], [-3.61, 1.52, 35.58], [-3.62, 1.52, 32.25], [-2.9, 0.24, 32.23], [-5.05, 4.07, 48.95], [-5.77, 0.24, 48.96], [-5.78, 0.24, 45.6], [-5.07, 4.07, 45.6], [-5.06, 4.08, 42.22], [-5.78, 0.25, 42.22], [-5.78, 0.25, 38.96], [-5.06, 4.08, 38.96], [-5.06, 4.08, 35.58], [-5.78, 0.25, 35.59], [-5.79, 0.24, 32.26], [-5.07, 4.07, 32.23], [-2.88, 2.79, 48.95], [-3.6, 4.07, 48.96], [-3.62, 4.07, 45.6], [-2.9, 2.79, 45.6], [-2.9, 2.8, 42.22], [-3.61, 4.08, 42.22], [-3.61, 4.08, 38.96], [-2.9, 2.8, 38.96], [-2.89, 2.8, 35.58], [-3.61, 4.08, 35.58], [-3.62, 4.07, 32.23], [-2.9, 2.79, 32.25], [-0.72, 1.52, 48.95], [-1.43, 2.79, 48.96], [-1.45, 2.79, 45.6], [-0.73, 1.51, 45.6], [-0.73, 1.52, 42.22], [-1.45, 2.8, 42.22], [-1.45, 2.8, 38.96], [-0.73, 1.52, 38.96], [-0.73, 1.52, 35.58], [-1.44, 2.8, 35.58], [-1.45, 2.79, 32.25], [-0.74, 1.52, 32.29], [-7.22, 0.24, 48.95], [-7.93, 1.52, 48.96], [-7.95, 1.51, 45.6], [-7.23, 0.24, 45.6], [-7.23, 0.25, 42.22], [-7.95, 1.52, 42.22], [-7.95, 1.52, 38.96], [-7.23, 0.25, 38.96], [-7.23, 0.25, 35.58], [-7.94, 1.52, 35.59], [-7.95, 1.52, 32.28], [-7.24, 0.24, 32.27], [-0.72, 4.07, 48.95], [-1.43, 0.24, 48.96], [-1.45, 0.24, 45.6], [-0.73, 4.07, 45.6], [-0.73, 4.08, 42.22], [-1.45, 0.25, 42.22], [-1.45, 0.25, 38.96], [-0.73, 4.08, 38.96], [-0.73, 4.08, 35.58], [-1.44, 0.25, 35.58], [-1.45, 0.24, 32.25], [-0.73, 4.07, 32.24], [-7.22, 2.79, 48.95], [-7.93, 4.07, 48.96], [-7.95, 4.07, 45.6], [-7.23, 2.79, 45.6], [-7.23, 2.8, 42.22], [-7.95, 4.08, 42.22], [-7.95, 4.08, 38.96], [-7.23, 2.8, 38.96], [-7.23, 2.8, 35.58], [-7.94, 4.08, 35.59], [-7.95, 4.07, 32.27], [-7.24, 2.79, 32.31]], "relaxed_positions_A": [[-5.78, 4.3, 7.04], [-4.34, 2.59, 7.84], [-5.78, 0.86, 8.5], [-4.33, 3.39, 9.94], [-5.78, 0.0, 10.71], [-4.33, 1.72, 11.42], [-5.78, 4.28, 12.89], [-4.33, 2.55, 13.63], [-5.78, 0.83, 14.38], [-4.33, 3.38, 15.84], [-5.78, 0.0, 16.58], [-4.33, 1.72, 17.32], [-5.78, 4.28, 18.78], [-4.33, 2.55, 19.53], [-5.78, 0.83, 20.27], [-4.33, 3.38, 21.73], [-5.78, 0.0, 22.47], [-4.33, 1.72, 23.22], [-5.78, 4.26, 24.67], [-4.33, 2.55, 25.41], [-5.78, 0.83, 26.16], [-4.33, 3.38, 27.62], [-5.78, 0.06, 28.24], [-4.33, 1.75, 29.11], [-2.89, 4.3, 7.04], [-1.45, 2.59, 7.84], [-2.89, 0.86, 8.5], [-1.44, 3.39, 9.94], [-2.89, 0.0, 10.71], [-1.44, 1.72, 11.42], [-2.89, 4.28, 12.89], [-1.44, 2.55, 13.63], [-2.89, 0.83, 14.38], [-1.44, 3.38, 15.84], [-2.89, 0.0, 16.58], [-1.44, 1.72, 17.32], [-2.89, 4.28, 18.78], [-1.44, 2.55, 19.53], [-2.89, 0.83, 20.27], [-1.44, 3.38, 21.73], [-2.89, 0.0, 22.47], [-1.44, 1.72, 23.22], [-2.89, 4.26, 24.67], [-1.44, 2.55, 25.41], [-2.89, 0.83, 26.16], [-1.45, 3.39, 27.62], [-2.89, 0.06, 28.23], [-1.45, 1.76, 29.11], [-0.0, 4.3, 7.04], [-7.22, 2.59, 7.84], [-8.67, 0.86, 8.5], [-7.22, 3.39, 9.94], [-8.67, 0.0, 10.71], [-7.22, 1.72, 11.42], [0.0, 4.28, 12.89], [-7.22, 2.55, 13.63], [0.0, 0.83, 14.38], [-7.22, 3.38, 15.84], [0.0, 0.0, 16.58], [-7.22, 1.72, 17.32], [0.0, 4.28, 18.78], [-7.22, 2.55, 19.53], [0.0, 0.83, 20.27], [-7.22, 3.38, 21.73], [0.0, 0.0, 22.47], [-7.22, 1.72, 23.22], [-8.67, 4.26, 24.67], [-7.22, 2.55, 25.41], [-8.67, 0.83, 26.16], [-7.22, 3.38, 27.62], [-0.0, 0.06, 28.24], [-7.22, 1.75, 29.12], [-5.09, 1.52, 48.86], [-5.8, 2.8, 48.86], [-5.82, 2.79, 45.51], [-5.1, 1.52, 45.51], [-5.1, 1.53, 42.13], [-5.82, 2.8, 42.13], [-5.82, 2.8, 38.87], [-5.1, 1.53, 38.87], [-5.05, 1.52, 35.59], [-5.77, 2.8, 35.59], [-5.79, 2.8, 32.35], [-5.07, 1.52, 32.37], [-2.92, 0.25, 48.86], [-3.64, 1.52, 48.86], [-3.65, 1.52, 45.51], [-2.94, 0.24, 45.51], [-2.94, 0.25, 42.13], [-3.65, 1.53, 42.13], [-3.65, 1.53, 38.87], [-2.94, 0.25, 38.87], [-2.89, 0.25, 35.59], [-3.6, 1.52, 35.59], [-3.62, 1.52, 32.31], [-2.91, 0.25, 32.27], [-5.09, 4.07, 48.86], [-5.8, 0.25, 48.86], [-5.82, 0.24, 45.51], [-5.1, 4.07, 45.51], [-5.1, 4.08, 42.13], [-5.82, 0.25, 42.13], [-5.82, 0.25, 38.87], [-5.1, 4.08, 38.87], [-5.05, 4.08, 35.59], [-5.77, 0.25, 35.59], [-5.79, 0.25, 32.35], [-5.07, 4.07, 32.3], [-2.92, 2.8, 48.86], [-3.64, 4.07, 48.86], [-3.65, 4.07, 45.51], [-2.94, 2.79, 45.51], [-2.94, 2.8, 42.13], [-3.65, 4.08, 42.13], [-3.65, 4.08, 38.87], [-2.94, 2.8, 38.87], [-2.89, 2.8, 35.59], [-3.6, 4.08, 35.59], [-3.62, 4.07, 32.29], [-2.9, 2.8, 32.31], [-0.75, 1.52, 48.86], [-1.47, 2.8, 48.86], [-1.49, 2.79, 45.51], [-0.77, 1.52, 45.51], [-0.77, 1.53, 42.13], [-1.49, 2.8, 42.13], [-1.49, 2.8, 38.87], [-0.77, 1.53, 38.87], [-0.72, 1.52, 35.59], [-1.44, 2.8, 35.59], [-1.45, 2.79, 32.31], [-0.74, 1.52, 32.36], [-7.25, 0.25, 48.86], [-7.97, 1.52, 48.86], [-7.99, 1.52, 45.51], [-7.27, 0.24, 45.51], [-7.27, 0.25, 42.13], [-7.99, 1.53, 42.13], [-7.99, 1.53, 38.87], [-7.27, 0.25, 38.87], [-7.22, 0.25, 35.6], [-7.94, 1.52, 35.6], [-7.96, 1.52, 32.37], [-7.24, 0.24, 32.35], [-0.75, 4.07, 48.86], [-1.47, 0.25, 48.86], [-1.49, 0.24, 45.51], [-0.77, 4.07, 45.51], [-0.77, 4.08, 42.13], [-1.49, 0.25, 42.13], [-1.49, 0.25, 38.87], [-0.77, 4.08, 38.87], [-0.72, 4.08, 35.59], [-1.44, 0.25, 35.59], [-1.45, 0.25, 32.31], [-0.74, 4.07, 32.3], [-7.25, 2.8, 48.86], [-7.97, 4.07, 48.86], [-7.99, 4.07, 45.51], [-7.27, 2.79, 45.51], [-7.27, 2.8, 42.13], [-7.99, 4.08, 42.13], [-7.99, 4.08, 38.87], [-7.27, 2.8, 38.87], [-7.22, 2.8, 35.59], [-7.94, 4.08, 35.6], [-7.95, 4.07, 32.35], [-7.24, 2.8, 32.39]], "largest_force_eV_per_A": 0.072}, "run_times": ["structure search with the learned potential PET-MAD and D3 (168 atoms): 651 s on 16 vCPUs (AMD EPYC).", "r²SCAN+rVV10 potentials and edges of a bulk crystal in our DFT code, 2 runs (4 to 6 atoms): 3 to 6 s each on 16 vCPUs (AMD EPYC).", "HSE06 band edges of a bulk crystal in our DFT code, 2 runs (4 to 6 atoms): 4 to 5 s each on 16 vCPUs (AMD EPYC).", "r²SCAN+rVV10 relaxation of a slab in our DFT code, 3 runs (72 to 168 atoms): 57 to 324 s each on 16 vCPUs (AMD EPYC, Intel Xeon).", "r²SCAN+rVV10 single point of a slab in our DFT code, 3 runs (72 to 168 atoms): 22 to 307 s each on 16 vCPUs (AMD EPYC, Intel Xeon)."]}